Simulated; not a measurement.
{"formula": "Au2O(TeO3)2", "space_group": "Pba2", "property": "Bader charges", "method": {"name": "r²SCAN+rVV10, with Bader's analysis of the density", "program": "our DFT code", "known_error": "In our tests on over 100 crystals, our DFT code's and VASP's mean charges of an element differed by 0.01 e in the median, and by about 0.3 e at most, in perchlorates, where our DFT code's match a calculation with all the electrons."}, "notes": ["Sites are numbered by element in the order of the structure's list, and are given only where an element's atoms differ by 0.05 e or more.", "A Bader charge is not an oxidation state: in a salt it's usually smaller, and in an alloy it also counts how the atoms share the space.", "Our own script averages the atoms' charges, and gives any maximum of the density on a bond between two like atoms of a non-metal or metalloid to those atoms.", "The values leave out spin–orbit coupling.", "The remaining notes are on the crystal's structure and ground state.", "In our tests on compounds of Rh, Ir, Pd, Pt or Au with oxygen or a halogen, the gap in r²SCAN+rVV10 was typically 30 to 50% narrower than HSE06's, which may itself be too wide."], "values": {"mean_charges_e": {"Au": 1.25, "Te": 2.38, "O": -1.04}, "charges_of_unlike_sites_e": {"O1": -0.79, "O2": -1.07, "O3": -1.1, "O4": -1.06}, "mean_basin_volumes_Å3": {"Au": 16.8, "Te": 17.8, "O": 13.3}}, "structure": {"cell": {"a": 6.848, "b": 11.926, "c": 3.97}, "sites": [["Au", "4c", 0.1883, 0.0665, 0], ["Te", "4c", 0.1251, 0.3266, 0.3091], ["O", "2a", 0, 0, 0.681], ["O", "4c", 0.0356, 0.2099, 0.0133], ["O", "4c", 0.1375, 0.6279, 0.3749], ["O", "4c", 0.1616, 0.4253, 0.9423]], "relaxed_in": "r²SCAN+rVV10", "starting_structure": "a guess, made by putting other elements into another crystal's structure, and relaxing or resizing it with learned potentials"}, "ground_state": {"method": "r²SCAN+rVV10", "program": "our DFT code", "energy_above_hull_meV_per_atom": 117, "magnetic_order": "none"}, "run_times": {"this_property": ["Our DFT code, r²SCAN+rVV10 single point with Bader charges (22 atoms, 112 k-points): 22 s on 16 vCPUs (AMD EPYC)."]}}